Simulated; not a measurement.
{"formula": "RbCmSiS4", "space_group": "Pnma", "property": "orbital make-up of the electronic states", "method": {"name": "r²SCAN+rVV10, with Löwdin's projections of the states", "program": "our DFT code", "known_error": "In our tests on 61 crystals, our DFT code and VASP agreed within 0.05 eV on a centre and 1 point on a share nine times in ten, but another choice of orbitals often changes a share by 10 to 60% of itself, and typically moves a centre by 0.1 eV, or by 0.3 for an early metal's d and 0.7 for a metal's p."}, "notes": ["Our DFT code projects the states on free atoms' orbitals, made orthogonal by Löwdin's method, and our own script averages over energy, so counts and shares are approximate.", "A shell's centre is the mean energy of the middle 80% of its filled states, over all its element's atoms, and its marks are the means around their 10% and 90% points. Its count includes its share of the bonds, so a formally empty shell has one too.", "Energies are from the valence-band top, and states are counted down to −12 eV, or −17 for Rb 4p, Cm 6d, Si 3p and S 3p. A shell may have gaps between its marks, so its centre is a mean and needn't be a level. Weight in a distant band can pull a mark far out, and the centre too.", "In reality the 5f states of Cm are much changed by spin–orbit coupling and by correlation, which are left out, so their figures are only a rough guide.", "The shares of the highest filled and the lowest empty state are means over any states that are degenerate with them. Those within 0.3 eV can differ, since a flatter band nearby can outweigh that state.", "The rest of the states lies in shells that aren't named, such as most elements' outer s, or in no orbital, as between the atoms. Most metals' empty p shells aren't projected on, so their neighbours' counts and shares take in part of that weight.", "The d shell of Cm is wide enough to take in part of the neighbours' states, so its weight in the filled states can be too high.", "These states are calculated without spin–orbit coupling, which would split Rb 4p.", "The remaining notes are on the crystal's structure and ground state.", "Nearly all the compounds of Cm from which the hull is built are copies of like elements' compounds, so a missing competing phase is likelier than usual.", "The gap in r²SCAN+rVV10 is typically 20 to 30% too narrow, by our tests.", "With spin–orbit coupling a gap in r²SCAN+rVV10 is usually too narrow, so it needn't be nearer the real one than the gap without.", "r²SCAN+rVV10 can choose the wrong magnetic order, or give one to a crystal that really has none."], "structure": {"cell": {"a": 16.941, "b": 6.589, "c": 6.397}, "sites": [["Rb", "4c", 0.2175, 0.25, 0.0234], ["Cm", "4c", 0.4757, 0.25, 0.2079], ["Si", "4c", 0.4118, 0.25, 0.7106], ["S", "4c", 0.0323, 0.25, 0.8791], ["S", "4c", 0.3365, 0.25, 0.4506], ["S", "8d", 0.1068, 0.4982, 0.4124]], "relaxed_in": "r²SCAN+rVV10", "starting_structure": "a guess, made by putting other elements into another crystal's structure, with its cell estimated from like compounds, by learned potentials and a fit to DFT's volumes"}, "values": {"filled_shells": {"Rb 4p": {"electrons_per_atom": 6.0, "centre_eV": -9.99, "lower_mark_eV": -10.1, "upper_mark_eV": -9.9}, "Cm 6d": {"electrons_per_atom": 1.8, "centre_eV": null, "lower_mark_eV": null, "upper_mark_eV": -0.8}, "Cm 5f": {"electrons_per_atom": 7.1, "centre_eV": -2.22, "lower_mark_eV": -2.5, "upper_mark_eV": -1.5}, "Si 3p": {"electrons_per_atom": 2.2, "centre_eV": null, "lower_mark_eV": null, "upper_mark_eV": -2.9}, "S 3p": {"electrons_per_atom": 4.7, "centre_eV": -1.93, "lower_mark_eV": -4.5, "upper_mark_eV": -0.5}}, "shares_within_0.3_eV_of_the_valence_band_top_percent": {"S 3p": 90, "Cm 5f": 5, "Cm 6d": 2, "the rest": 2}, "shares_within_0.3_eV_of_the_conduction_band_bottom_percent": {"Cm 5f": 91, "Cm 6d": 3, "S 3p": 2, "Si 3p": 1, "the rest": 3}, "shares_of_the_highest_filled_state_percent": {"S 3p": 91, "Cm 5f": 5, "Cm 6d": 2, "the rest": 2}, "shares_of_the_lowest_empty_state_percent": {"Cm 5f": 71, "Cm 6d": 17, "S 3p": 2, "Si 3p": 1, "the rest": 8}}, "ground_state": {"method": "r²SCAN+rVV10", "program": "our DFT code", "energy_above_hull_meV_per_atom": 0, "magnetic_order": "antiferromagnetic"}, "notes_on_the_results": {"notes": ["Part of Cm 6d lies far down, among the s bands, which pull its lower mark down to −12.2 eV, and can pull its centre too, which comes out at −3.70 eV, so neither is given as a value.", "Part of Si 3p lies far down, among the s bands, which pull its lower mark down to −12.1 eV, and can pull its centre too, which comes out at −6.56 eV, so neither is given as a value.", "The highest energy at which Rb 4p holds most of the states is −9.89 eV, and the next band begins 3.30 eV above that."]}, "run_times": {"this_property": ["Our DFT code, r²SCAN+rVV10 single point with density of states (28 atoms, 48 k-points, 324-point k-mesh for the density of states, spin-polarised): 11 min on 16 vCPUs (Intel Xeon)."]}}